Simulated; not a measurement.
{"property": "how strain changes a point defect's energies", "host": "germanium", "formula": "Ge", "defect": "an interstitial Ge", "symbol": "Ge_i", "method": "Plane-wave PAW DFT, in a supercell of 256 sites with one k-point away from Γ, Gaussian smearing of 0.01 eV and no symmetry, at 0 K and without vibrations, dispersion or spin–orbit coupling. Each charge starts from its own lowest site, structure and spin, which a search of many sites, rebonded shapes and random moves had found in r²SCAN and HSE06, without strain. Other low shapes or spins were tried again here, and any that came lower was taken. HSE06 relaxed the atoms to 0.005 eV/Å without strain, and to 0.01 at each strain of the series. DD-r²SCAN and r²SCAN each moved the atoms again, without strain. Each method has its own lattice and elastic constants, and its cutoff's middle is 390 eV in HSE06, 450 eV in DD-r²SCAN and 450 eV in r²SCAN. DD-r²SCAN is a dielectric-dependent global hybrid on r²SCAN, whose 5.8% of exact exchange is the inverse of r²SCAN's optical permittivity. Each relaxed cell was searched for lower electronic states. A strained one starts from the unstrained structure and magnetic order, so another form may come lower under strain. Dipoles come from the stress less the perfect supercell's, averaged over the defect's own symmetry. Charged formation energies have Kumagai and Oba's correction, with r²SCAN's static permittivity and its slope in the strain. Their dipoles take the band edge's own slope, in place of the program's estimated offset.", "known_error": "Against measurements, and as a share of their mean size, HSE06 missed the volumes of 12 dopants in Si, Ge, GaAs and diamond by 20% on average, the pressure shifts of 16 levels in Si, Ge, GaAs and InP by 19%, and the traceless dipoles of 6 defects in Si and diamond by 26%, with every clear sign right. Most of those levels' shifts are largely the band's own. No other host was checked, and so no oxide or nitride.", "definitions": "Strain and stress are positive in tension. The conventional cell's a lies along x and its b in the plane of x and y, and tensors are listed as xx, yy, zz, yz, xz and xy. The elastic dipole is minus the formation energy's slope in the strain, with the atoms' chemical potentials fixed. The relaxation volume is that energy's slope in the pressure, where 1 Å³ is 6.24 meV/GPa. It's the crystal's change of volume at a fixed number of sites. An atom's listed neighbours are only its nearest, and may leave out bonds that are over about a tenth longer. A charged defect's values depend on where its electrons go, and have the Fermi level tied to the valence band's top unless they name the conduction band. Where a strain splits either edge, dipoles and slopes take its mean, while the series takes the highest valence state and the lowest conduction one. Germanium's gap and conduction edge are taken at L, as in the real crystal, though a method can put Γ lower. Under biaxial strain the crystal is a film on the named plane with a free face, and under uniaxial stress a bar along the named direction with free sides, both by linear elasticity. Slopes are for the printed orientation under each equivalent plane or direction. The series takes at each sign the one that lowers the energy most, as if the defect could turn. Each charge is oriented and turned by itself, so the difference of two charges' printed slopes needn't be a level's.", "notes": ["In this host relaxation volumes, and the slopes that follow from them, depend on the supercell's size. In r²SCAN a larger supercell changed 9 of 13 tested states' relaxation volumes in this host by 12 to 36%."], "host_crystal": {"space_group": "Fd-3m", "a_b_c_Å": {"HSE06": [5.686, 5.686, 5.686], "DD-r²SCAN": [5.667, 5.667, 5.667], "r²SCAN": [5.676, 5.676, 5.676]}, "volume_per_atom_Å3": {"HSE06": 22.98, "DD-r²SCAN": 22.75, "r²SCAN": 22.86}, "bulk_modulus_GPa": {"HSE06": 72, "DD-r²SCAN": 74, "r²SCAN": 72}, "elastic_constants_in_HSE06_GPa": {"C11": 128, "C12": 44, "C44": 68}, "band_gap_eV": {"HSE06": 0.74, "DD-r²SCAN": 0.67, "r²SCAN": 0.43}, "gap_under_pressure_meV_per_GPa": {"HSE06": 50.6, "DD-r²SCAN": 48.3, "r²SCAN": 46.5}, "dipole_to_add_per_unit_charge_for_the_conduction_band_in_HSE06_eV": [3.7, 3.7, 3.7, 0.0, 0.0, 0.0]}, "states": [{"charge": 2, "net_spin_μB": 0, "structure_in_HSE06": {"point_group_within_0.04_Å": "-43m", "in_words": "One Ge lies between the sites, with 4 Ge at 2.62 Å and 6 Ge at 2.92 Å.", "nearest_atoms_Å": ["Ge 0.00 0.00 0.00", "Ge 1.51 1.51 1.51", "Ge 1.51 -1.51 -1.51", "Ge -1.51 1.51 -1.51", "Ge -1.51 -1.51 1.51", "Ge 0.00 0.00 -2.92", "Ge 0.00 -2.92 0.00", "Ge 2.92 0.00 0.00", "Ge -2.92 0.00 0.00", "Ge 0.00 2.92 0.00", "Ge 0.00 0.00 2.92"]}, "Bader_charges_and_volumes_in_HSE06": "Ge +0.36 e and 17.1 Å³", "elastic_dipole_eV": {"HSE06": [11.1, 11.1, 11.1, 0.0, 0.0, 0.0], "DD-r²SCAN": [11.5, 11.5, 11.5, 0.0, 0.0, 0.0], "r²SCAN": [11.4, 11.4, 11.4, 0.0, 0.0, 0.0]}, "relaxation_volume_Å3": {"HSE06": 24.6, "DD-r²SCAN": 24.9, "r²SCAN": 25.4}, "relaxation_volume_with_the_Fermi_level_at_the_conduction_band_Å3": {"HSE06": 40.8, "DD-r²SCAN": 40.4, "r²SCAN": 40.3}, "slopes_of_the_formation_energy": {"meV_per_%_of_biaxial_strain": {"(0 0 1), (0 1 0), (1 0 0)": {"HSE06": -145, "DD-r²SCAN": -149, "r²SCAN": -148}}, "meV_per_%_of_strain_under_uniaxial_stress": {"[1 1 0], [1 -1 0], [1 0 -1], [0 1 1], [1 0 1], [0 1 -1]": {"HSE06": -71, "DD-r²SCAN": -73, "r²SCAN": -73}}}}, {"charge": 0, "net_spin_μB": 0, "structure_in_HSE06": {"point_group_within_0.04_Å": "mm2", "in_words": "One Ge lies between the sites, with 4 Ge at 2.45 to 2.64 Å. A second has the same distances. A site of Ge, which in the perfect crystal has 4 neighbours at a mean 2.46 Å, is empty, with 4 Ge at 2.60 to 2.66 Å from its middle.", "nearest_atoms_Å": ["Ge -0.91 0.92 0.27", "Ge 0.91 -0.92 0.27", "Ge 1.50 -1.50 -2.04", "Ge -1.50 1.50 -2.04", "Ge -1.54 -1.54 1.00", "Ge 1.54 1.54 1.00"]}, "Bader_charges_and_volumes_in_HSE06": "Ge +0.02 e and 20.7 Å³; Ge +0.02 e and 20.7 Å³", "elastic_dipole_eV": {"HSE06": [11.4, 11.4, 9.0, 0.0, 0.0, -3.8], "DD-r²SCAN": [11.9, 11.9, 9.5, 0.0, 0.0, -4.3], "r²SCAN": [11.8, 11.8, 9.3, 0.0, 0.0, -4.1]}, "relaxation_volume_Å3": {"HSE06": 23.6, "DD-r²SCAN": 24.1, "r²SCAN": 24.5}, "slopes_of_the_formation_energy": {"meV_per_%_of_biaxial_strain": {"(0 0 1)": {"HSE06": -166, "DD-r²SCAN": -173, "r²SCAN": -170}, "(0 1 0), (1 0 0)": {"HSE06": -125, "DD-r²SCAN": -131, "r²SCAN": -129}}, "meV_per_%_of_strain_under_uniaxial_stress": {"[1 1 0]": {"HSE06": -42, "DD-r²SCAN": -41, "r²SCAN": -42}, "[1 -1 0]": {"HSE06": -120, "DD-r²SCAN": -128, "r²SCAN": -125}, "[1 0 -1], [0 1 1], [1 0 1], [0 1 -1]": {"HSE06": -61, "DD-r²SCAN": -64, "r²SCAN": -63}}}}], "levels": [{"transition": "(+2/0)", "above_the_valence_band_eV": {"HSE06": 0.3, "DD-r²SCAN": 0.24, "r²SCAN": 0.13}, "growth_of_its_distance_from_the_valence_band_meV_per_GPa": {"HSE06": -3, "DD-r²SCAN": -2, "r²SCAN": -3}, "growth_of_its_distance_from_the_conduction_band_meV_per_GPa": {"HSE06": 54, "DD-r²SCAN": 51, "r²SCAN": 50}}], "agreement_of_the_methods": "Each of the defect's volumes and slopes has 3 methods. Of the 11 that aren't close to zero, they agree on every sign, and their range is a median 4% of the largest size. They agree on the order of the charges' volumes.", "series_in_HSE06": {"hydrostatic_pressure": {"volume_change_%": [-1.5, 0.0, 1.5], "pressure_GPa": [1.13, 0.0, -1.04], "band_gap_eV": [0.796, 0.74, 0.686], "charge_+2": {"change_in_formation_energy_meV": [168, 0, -161], "the_same_at_the_conduction_band_meV": [279, 0, -270], "mean_distance_from_Ge_to_its_10_nearest_Ge_Å": [2.786, 2.799, 2.812]}, "charge_0": {"change_in_formation_energy_meV": [162, 0, -157], "mean_distance_from_Ge_to_its_4_nearest_Ge_Å": [2.567, 2.576, 2.585]}, "(+2/0)_above_the_valence_band_eV": [0.297, 0.3, 0.301]}, "biaxial_strain_on_(0 0 1)_unless_another_is_named": {"strain_%": [-2.0, -1.0, 0.0, 1.0, 2.0], "stress_GPa": [-3.05, -1.47, 0.0, 1.36, 2.62], "volume_change_per_unit_strain": 1.3, "band_gap_eV": [0.715, 0.735, 0.74, 0.598, 0.45], "rise_of_the_valence_top_beyond_its_mean_slope_meV": [101, 48, 0, 91, 179], "what_spin–orbit_coupling_would_add_to_that_rise_meV": [1, 0, 0, -35, -54], "charge_+2": {"change_in_formation_energy_meV": [490, 240, 0, 39, 74], "the_same_at_the_conduction_band_meV": [439, 229, 0, -246, -507], "mean_distance_from_Ge_to_its_10_nearest_Ge_Å": [2.777, 2.788, 2.799, 2.81, 2.821]}, "charge_0": {"plane": ["(0 1 0)", "(0 1 0)", null, "(0 0 1)", "(0 0 1)"], "change_in_formation_energy_meV": [244, 124, 0, -168, -338], "mean_distance_from_Ge_to_its_4_nearest_Ge_Å": [2.561, 2.569, 2.576, 2.585, 2.594]}, "(+2/0)_above_the_valence_band_eV": [0.177, 0.242, 0.3, 0.196, 0.094]}, "uniaxial_stress_along_[1 1 0]_unless_another_is_named": {"strain_%": [-1.0, 0.0, 1.0], "stress_GPa": [-1.42, 0.0, 1.35], "volume_change_per_unit_strain": 0.64, "band_gap_eV": [0.639, 0.74, 0.616], "rise_of_the_valence_top_beyond_its_mean_slope_meV": [68, 0, 44], "what_spin–orbit_coupling_would_add_to_that_rise_meV": [-27, 0, -12], "charge_+2": {"change_in_formation_energy_meV": [205, 0, 17], "the_same_at_the_conduction_band_meV": [2, 0, -232], "mean_distance_from_Ge_to_its_10_nearest_Ge_Å": [2.794, 2.799, 2.804]}, "charge_0": {"direction": ["[1 1 0]", null, "[1 -1 0]"], "change_in_formation_energy_meV": [39, 0, -120], "mean_distance_from_Ge_to_its_4_nearest_Ge_Å": [2.57, 2.576, 2.579]}, "(+2/0)_above_the_valence_band_eV": [0.217, 0.3, 0.231]}}, "run_times": ["HSE06 relaxation and search for lower states of the perfect supercell, in the DFT code (256 atoms): 84 s on one H200.", "HSE06 relaxation and search for lower states, in the DFT code, 2 runs (257 atoms): 85 to 94 s each on one H200.", "HSE06 relaxations and searches for lower states under strain of the perfect supercell, in the DFT code, 5 runs (256 atoms): 146 to 286 s each on one H200.", "HSE06 relaxations and searches for lower states under strain, in the DFT code, 2 runs (257 atoms): 620 to 634 s each on one H200.", "r²SCAN relaxation and search for lower states of the perfect supercell, in the DFT code (256 atoms): 252 s on 32 vCPUs (AMD EPYC).", "r²SCAN relaxation, in the DFT code, 2 runs (257 atoms): 288 to 421 s each on 16 vCPUs (AMD EPYC).", "DD-r²SCAN relaxation and search for lower states of the perfect supercell, in the DFT code (256 atoms): 108 s on one H200.", "DD-r²SCAN relaxation and search for lower states, in the DFT code, 2 runs (257 atoms): 102 to 108 s each on one H200.", "r²SCAN relaxation and search for lower states, in the DFT code, 2 runs (257 atoms): 365 to 446 s each on 32 vCPUs (AMD EPYC)."]}